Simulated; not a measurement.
{"material": "Fddd TiSi₂(111) on Pnma SnS(100)", "family": "metals on semiconductors and insulators", "design": {"substrate": "SnS", "film": "TiSi2", "fit": 1}, "method": "One abrupt interface between two stoichiometric slabs in vacuum, at 0 K, with the film strained to the substrate. Indices are on the axes of each space group's standard setting. Each crystal was relaxed beforehand in r²SCAN+rVV10 in VASP. The learned potential PET-MAD ranked its faces and endings, and with D3 chose the arrangement, and but for magnetic metals and some other magnets set the film's thinning and inner displacements and each slab's far face, which DFT holds as they are. r²SCAN+rVV10 in our DFT code (PAW, 480 eV, dipole correction) relaxed up to 6 Å on each side of the interface, and the same atoms of each slab alone, for up to three pairs of endings. The values are those of the pair with the highest work of separation less the cost of its two cuts, which is the potential's less what the bare slabs gain in DFT. Band edges are those of the unstrained bulk crystals in HSE06, plus any spin–orbit shift from r²SCAN in VASP, lined up by the atoms' potentials in each slab's middle, and followed to the interface along any field there.", "check_against_measurements": {"summary": "The barriers were compared with published measurements on 249 pairs, whatever face was measured and with a pair's two barriers related by its measured gap, and were 0.45 eV off for electrons and 0.53 for holes (root mean square), with the largest misses on wide gaps. Their differences between two substrates under one metal beat predicting none, though for electrons only narrowly without the gaps of over 5 eV, but those between two metals on one substrate didn't: they were 0.44 eV off against 0.38, though 70% of those measured at 0.2 eV or more had the right sign. The works were compared with those of 62 pairs, mostly from liquid drops on ceramics or glass and then raised by 28% (the median by which the solid metals' calculated surface energies exceed their liquids' measured surface tensions), and were 0.76 J/m² too high on average, most of all on nitrides, SiC and diamond, and their differences were worse than predicting none (1.04 against 0.54 J/m²). The dipole is unchecked. Where two metals' barriers were calculated to differ by 0.65 eV or more, the measured difference was typically a third of that, so a ranking of metals is the calculation's, and may not hold in real contacts. The 25 electron barriers that were calculated at 0.6 eV or less, with 1.5 eV or more for holes, were 0.5 eV too low on average. About a fifth of the library was added after this comparison: most of its magnets, ordered alloys and semimetals, every crystal of over 24 atoms, and those with Pr, Nd or a noble gas. Eleven electron barriers with those metals, seven of them Cr's, were then 0.77 eV off, or 0.43 without Cr on BN, which was 2.2 eV too low. Three more were stopped unfinished.", "properties": {"electron barrier": {"bar": "missed, with an error in a change of substrate of 0.63 eV, against a bar of 0.40 and 1.31 for predicting no change", "least_change_taken_as_resolved": "0.65 eV"}, "hole barrier": {"bar": "missed, with an error in a change of substrate of 0.80 eV, against a bar of 0.40 and 1.71 for predicting no change", "least_change_taken_as_resolved": "0.8 eV"}}, "failed": {"a barrier's change between two metals on one substrate": "an error of 0.44 eV, against a bar of 0.40 and 0.38 for predicting no change", "work of separation": "an error in a change of 1.04 J/m², against a bar of 0.45 and 0.54 for predicting no change"}}, "known_limit": "Against measurements of liquid metals on crystals with a gap, this method's works of separation did worse than predicting no change. They are those of ideal, clean faces, and can be many times the measured ones, above all on diamond, SiC and nitrides.", "warnings": ["Nothing tests how far the two crystals would react in time, or whether this interface could be grown. Other faces, endings or oxygen contents can give very different values."], "substrate": {"formula": "SnS", "space_group": "Pnma", "lattice_lengths_A": [11.164, 3.962, 4.426], "face": "(100)", "cells_in_the_ending": 1, "outer_planes_before_relaxing": "Sn, S at 0.3 Å, S at 2.6 Å, Sn at 2.9 Å", "on_the_relaxed_bare_face": "each element's outermost atom lies at a depth of 0.0 Å for Sn and 0.4 Å for S", "hse06_gap_eV": 1.23, "r2scan_rvv10_gap_without_spin_orbit_coupling_eV": 1.05, "spin_orbit_coupling_included": true, "bare_ionisation_energy_eV": 4.74, "bare_electron_affinity_eV": 3.51}, "film": {"formula": "TiSi2", "space_group": "Fddd", "lattice_lengths_A": [4.777, 8.226, 8.508], "face": "(111)", "cells_in_the_ending": 1, "outer_planes_before_relaxing": "Si, Si at 0.9 Å, Ti at 1.3 Å, Ti at 2.2 Å (the cut goes through a plane of Si₂, and leaves it partly filled, with Si)", "on_the_relaxed_bare_face": "each element's outermost atom lies at a depth of 0.0 Å for Si and 0.9 Å for Ti", "note": "The lattice lengths are the unstrained crystal's, and the bare levels the strained film's.", "bare_work_function_eV": 4.58}, "fit": "3 cells of TiSi₂(111) on 4 of SnS(100), with [2-1-1] along [010], in 70.1 Å² and 136 atoms; the film is strained by +4.6% and −0.6% in the plane and −0.4% along its normal", "values": {"electron_barrier_eV": 0.72, "hole_barrier_eV": 0.5, "work_of_separation_J_per_m2": 0.48, "shortest_distance_across_A": 2.28, "interface_dipole_eV": 0.35}, "standard_errors": {}, "definitions": {"electron_barrier_eV": "The substrate's conduction edge less the Fermi level.", "hole_barrier_eV": "The Fermi level less the substrate's valence edge.", "work_of_separation_J_per_m2": "The energy to part the interface into two relaxed slabs, with the film still strained.", "shortest_distance_across_A": "The shortest distance between an atom of the substrate and one of the film.", "interface_dipole_eV": "How far joining raises the film's levels against the substrate's, from where a common vacuum level puts them."}, "search": ["the learned potential PET-MAD, with D3's dispersion, relaxed 32 placings, and has a work of separation of 0.64 J/m² for this one", "SnS ends, before relaxing and in one cell of its face, in Sn, S at 0.3 Å, S at 2.6 Å, Sn at 2.9 Å", "TiSi₂ ends, before relaxing and in one cell of its face, in Si, Si at 0.9 Å, Ti at 1.3 Å, Ti at 2.2 Å (the cut goes through a plane of Si₂, and leaves it partly filled, with Si)"], "other_endings": [], "bonding": "shortest distance across 2.28 Å (Si–S, the film's atom first); contacts within 1.17 times their covalent radii and 0.7 Å of both atoms' shortest: Si–S 1.4 per nm² at 2.28 Å, Si–Sn 1.4 per nm² at 2.70 Å, Ti–Sn 5.7 per nm² at 2.93–3.25 Å", "structure": {"cell_A": [[-7.924, 0.0, 0.0], [-3.962, -8.852, 0.0], [0.0, 0.0, 50.4]], "symbols": "Sn S S Sn Sn S S Sn Sn S S Sn Sn S S Sn Sn S S Sn Sn S S Sn Sn S S Sn Sn S S Sn Sn S S Sn Sn S S Sn Sn S S Sn Sn S S Sn Sn S S Sn Sn S S Sn Sn S S Sn Sn S S Sn Si Si Ti Ti Si Si Si Si Ti Ti Si Si Si Si Ti Ti Si Si Si Si Ti Ti Si Si Si Si Ti Ti Si Si Si Si Ti Ti Si Si Si Si Ti Ti Si Si Si Si Ti Ti Si Si Si Si Ti Ti Si Si Si Si Ti Ti Si Si Si Si Ti Ti Si Si Si Si Ti Ti Si Si", "substrate_atoms": 64, "positions_from_the_learned_potential_A": [[-4.96, -0.46, 7.45], [-6.94, -2.19, 7.81], [-8.92, -8.84, 10.01], [-6.94, -2.69, 10.36], [-4.95, -1.66, 13.06], [-6.93, -4.36, 13.4], [-4.95, -2.14, 15.65], [-6.93, -3.87, 15.99], [-4.95, -0.56, 18.64], [-6.93, -2.28, 18.99], [-4.95, -0.07, 21.23], [-6.93, -2.77, 21.58], [-4.95, -1.61, 24.09], [-6.92, -4.29, 24.74], [-5.05, -1.93, 26.75], [-7.0, -3.59, 27.21], [-1.0, -0.46, 7.45], [-2.98, -2.19, 7.81], [-4.96, -8.84, 10.01], [-2.98, -2.69, 10.36], [-0.99, -1.66, 13.06], [-2.97, -4.36, 13.4], [-0.99, -2.14, 15.65], [-2.97, -3.87, 15.99], [-0.99, -0.56, 18.64], [-2.97, -2.28, 18.99], [-0.99, -0.07, 21.23], [-2.97, -2.77, 21.58], [-0.97, -1.66, 24.19], [-2.96, -4.37, 24.66], [-0.92, -1.87, 26.76], [-3.03, -3.97, 27.96], [-4.96, -4.88, 7.45], [-6.94, -6.62, 7.81], [-4.96, -4.42, 10.01], [-6.94, -7.11, 10.36], [-4.95, -6.08, 13.06], [-6.93, -8.78, 13.4], [-4.95, -6.57, 15.65], [-6.93, -8.3, 15.99], [-4.95, -4.98, 18.64], [-6.93, -6.71, 18.99], [-4.95, -4.5, 21.23], [-6.93, -7.2, 21.58], [-4.89, -6.02, 24.24], [-6.94, -8.82, 24.5], [-5.01, -6.75, 26.76], [-6.92, -8.52, 27.12], [-8.92, -4.88, 7.45], [-2.98, -6.62, 7.81], [-8.92, -4.42, 10.01], [-10.91, -7.11, 10.36], [-8.91, -6.08, 13.06], [-10.9, -8.78, 13.4], [-8.91, -6.57, 15.65], [-10.9, -8.3, 15.99], [-8.91, -4.98, 18.64], [-10.9, -6.71, 18.99], [-8.91, -4.5, 21.23], [-10.9, -7.2, 21.58], [-8.94, -5.97, 24.29], [-10.87, -8.72, 24.4], [-8.7, -6.64, 26.9], [-10.94, -8.6, 27.07], [-6.78, -5.69, 42.95], [-2.69, -5.09, 42.4], [-1.06, -1.05, 42.07], [-8.29, -3.93, 41.27], [-2.78, -2.99, 40.64], [-9.92, -5.91, 39.95], [-8.28, -1.9, 39.66], [-7.52, -4.77, 38.69], [-1.98, -3.87, 38.39], [-1.25, -0.85, 37.48], [-7.59, -2.84, 37.16], [-2.86, -2.84, 36.24], [-9.11, -4.72, 35.95], [-8.35, -1.77, 35.02], [-6.77, -3.76, 34.71], [-2.07, -3.7, 33.79], [-8.41, -5.71, 33.47], [-7.66, -2.73, 32.51], [-2.06, -1.65, 32.26], [-9.25, -4.65, 31.38], [-3.69, -3.59, 30.96], [-6.92, -3.72, 30.03], [-1.3, -2.65, 29.95], [-8.83, -5.44, 28.88], [-10.74, -8.64, 42.95], [-6.66, -8.04, 42.4], [-5.02, -4.0, 42.07], [-4.33, -6.88, 41.27], [-6.74, -5.94, 40.64], [-2.0, -0.01, 39.95], [-4.32, -4.85, 39.66], [-3.56, -7.72, 38.69], [-5.94, -6.82, 38.39], [-5.21, -3.8, 37.48], [-3.63, -5.79, 37.16], [-6.82, -5.79, 36.24], [-5.15, -7.67, 35.95], [-4.38, -4.72, 35.02], [-10.73, -6.71, 34.71], [-6.04, -6.65, 33.8], [-4.44, -8.7, 33.52], [-3.69, -5.65, 32.54], [-6.02, -4.62, 32.24], [-5.22, -7.54, 31.62], [-7.61, -6.61, 30.93], [-10.84, -6.56, 30.17], [-5.16, -5.42, 29.8], [-5.11, -7.77, 29.34], [-2.81, -2.74, 42.95], [-6.66, -2.14, 42.4], [-8.99, -6.95, 42.07], [-4.33, -0.98, 41.27], [-6.74, -0.04, 40.64], [-5.96, -2.96, 39.95], [-8.28, -7.8, 39.66], [-3.56, -1.82, 38.69], [-5.94, -0.92, 38.39], [-9.17, -6.75, 37.48], [-7.59, -8.74, 37.16], [-10.79, -8.74, 36.24], [-5.15, -1.77, 35.95], [-8.35, -7.67, 35.02], [-2.8, -0.81, 34.71], [-6.03, -0.75, 33.81], [-4.46, -2.79, 33.49], [-7.67, -8.63, 32.52], [-9.96, -7.54, 32.3], [-5.29, -1.65, 31.53], [-7.63, -0.68, 30.93], [-2.95, -0.69, 30.06], [-9.23, -8.49, 29.92], [-5.15, -1.96, 29.14]], "relaxed_positions_A": [[-4.96, -0.46, 7.45], [-6.94, -2.19, 7.81], [-8.92, -8.84, 10.01], [-6.94, -2.69, 10.36], [-4.95, -1.66, 13.06], [-6.93, -4.36, 13.4], [-4.95, -2.14, 15.65], [-6.93, -3.87, 15.99], [-4.95, -0.56, 18.64], [-6.93, -2.28, 18.99], [-4.95, -0.07, 21.23], [-6.93, -2.77, 21.58], [-4.94, -1.64, 24.11], [-6.9, -4.32, 24.71], [-5.03, -1.94, 26.74], [-6.92, -3.62, 27.16], [-1.0, -0.46, 7.45], [-2.98, -2.19, 7.81], [-4.96, -8.84, 10.01], [-2.98, -2.69, 10.36], [-0.99, -1.66, 13.06], [-2.97, -4.36, 13.4], [-0.99, -2.14, 15.65], [-2.97, -3.87, 15.99], [-0.99, -0.56, 18.64], [-2.97, -2.28, 18.99], [-0.99, -0.07, 21.23], [-2.97, -2.77, 21.58], [-0.97, -1.67, 24.16], [-2.96, -4.39, 24.75], [-0.88, -1.94, 26.73], [-3.03, -4.17, 28.09], [-4.96, -4.88, 7.45], [-6.94, -6.62, 7.81], [-4.96, -4.42, 10.01], [-6.94, -7.11, 10.36], [-4.95, -6.08, 13.06], [-6.93, -8.78, 13.4], [-4.95, -6.57, 15.65], [-6.93, -8.3, 15.99], [-4.95, -4.98, 18.64], [-6.93, -6.71, 18.99], [-4.95, -4.5, 21.23], [-6.93, -7.2, 21.58], [-4.88, -6.05, 24.24], [-6.94, -8.84, 24.53], [-5.01, -6.78, 26.76], [-6.92, -8.59, 27.12], [-8.92, -4.88, 7.45], [-2.98, -6.62, 7.81], [-8.92, -4.42, 10.01], [-10.91, -7.11, 10.36], [-8.91, -6.08, 13.06], [-10.9, -8.78, 13.4], [-8.91, -6.57, 15.65], [-10.9, -8.3, 15.99], [-8.91, -4.98, 18.64], [-10.9, -6.71, 18.99], [-8.91, -4.5, 21.23], [-10.9, -7.2, 21.58], [-8.96, -5.95, 24.24], [-10.86, -8.74, 24.42], [-8.71, -6.71, 26.91], [-10.95, -8.63, 27.04], [-6.83, -5.63, 43.11], [-2.75, -5.03, 42.56], [-1.12, -0.99, 42.23], [-8.35, -3.87, 41.42], [-2.83, -2.93, 40.8], [-9.98, -5.85, 40.1], [-8.33, -1.84, 39.81], [-7.58, -4.71, 38.84], [-2.03, -3.81, 38.54], [-1.3, -0.79, 37.63], [-7.65, -2.78, 37.31], [-2.92, -2.78, 36.39], [-9.17, -4.66, 36.1], [-8.4, -1.71, 35.18], [-6.82, -3.7, 34.87], [-2.12, -3.66, 33.92], [-8.45, -5.63, 33.6], [-7.72, -2.66, 32.66], [-2.11, -1.61, 32.39], [-9.33, -4.65, 31.45], [-3.75, -3.54, 31.09], [-7.04, -3.7, 30.08], [-1.41, -2.62, 30.08], [-8.87, -5.67, 28.93], [-10.79, -8.58, 43.11], [-6.71, -7.98, 42.56], [-5.08, -3.94, 42.23], [-4.38, -6.82, 41.42], [-6.8, -5.88, 40.8], [-2.05, 0.05, 40.1], [-4.37, -4.79, 39.81], [-3.61, -7.66, 38.84], [-6.0, -6.77, 38.54], [-5.26, -3.74, 37.63], [-3.68, -5.74, 37.31], [-6.88, -5.74, 36.39], [-5.2, -7.61, 36.1], [-4.44, -4.66, 35.18], [-10.78, -6.65, 34.87], [-6.1, -6.59, 33.93], [-4.49, -8.63, 33.68], [-3.79, -5.59, 32.69], [-6.1, -4.57, 32.34], [-5.27, -7.51, 31.73], [-7.63, -6.58, 31.06], [-10.93, -6.53, 30.32], [-5.26, -5.42, 29.97], [-5.18, -7.73, 29.42], [-2.87, -2.68, 43.11], [-6.71, -2.08, 42.56], [-9.04, -6.89, 42.23], [-4.38, -0.92, 41.42], [-6.8, 0.02, 40.8], [-6.01, -2.9, 40.1], [-8.33, -7.74, 39.81], [-3.61, -1.76, 38.84], [-6.0, -0.86, 38.54], [-9.23, -6.69, 37.63], [-7.65, -8.69, 37.31], [-10.84, -8.69, 36.39], [-5.2, -1.71, 36.1], [-8.4, -7.61, 35.18], [-2.86, -0.75, 34.87], [-6.09, -0.71, 33.94], [-4.48, -2.71, 33.65], [-7.74, -8.6, 32.69], [-10.01, -7.52, 32.43], [-5.35, -1.62, 31.66], [-7.65, -0.61, 31.04], [-2.99, -0.62, 30.17], [-9.28, -8.42, 30.03], [-5.25, -1.9, 29.29]], "largest_force_eV_per_A": 0.066}, "run_times": ["structure search with the learned potential PET-MAD and D3 (136 atoms): 187 s on 16 vCPUs (AMD EPYC).", "r²SCAN+rVV10 potentials and edges of a bulk crystal in our DFT code (8 atoms): 8 s on 16 vCPUs (Intel Xeon).", "HSE06 band edges of a bulk crystal in our DFT code (8 atoms): 20 s on 16 vCPUs (Intel Xeon).", "r²SCAN+rVV10 relaxation of a slab in our DFT code, 3 runs (64 to 136 atoms): 41 to 281 s each on 16 vCPUs (AMD EPYC).", "r²SCAN+rVV10 single point of a slab in our DFT code (136 atoms): 263 s on 60 vCPUs (Intel Xeon).", "r²SCAN+rVV10 single point of a slab in our DFT code, 2 runs (64 to 72 atoms): 48 to 74 s each on 16 vCPUs (AMD EPYC)."]}